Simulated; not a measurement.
{"formula": "Ba3Pt3Ga8", "space_group": "Immm", "property": "Bader charges", "method": {"name": "r²SCAN, with Bader's analysis of the density", "program": "our DFT code", "known_error": "In our tests on over 100 crystals, our DFT code's and VASP's mean charges of an element differed by 0.01 e in the median, and by about 0.3 e at most, in perchlorates, where our DFT code's match a calculation with all the electrons."}, "notes": ["Sites are numbered by element in the order of the structure's list, and are given only where an element's atoms differ by 0.05 e or more.", "A Bader charge is not an oxidation state: in a salt it's usually smaller, and in an alloy it also counts how the atoms share the space.", "Our own script averages the atoms' charges, and gives any maximum of the density on a bond between two like atoms of a non-metal or metalloid to those atoms.", "Electrons between the atoms, as in an electride, count as an atom's unless the density has a maximum there.", "The values leave out spin–orbit coupling."], "caution": "The crystal's structure or ground state is in some doubt; see the notes after the results.", "structure": {"cell": {"a": 4.411, "b": 11.445, "c": 12.597}, "sites": [["Ba", "2a", 0, 0, 0], ["Ba", "4i", 0, 0, 0.3215], ["Pt", "2d", 0.5, 0, 0.5], ["Pt", "4h", 0, 0.2556, 0.5], ["Ga", "8l", 0, 0.2962, 0.1054], ["Ga", "8l", 0, 0.3275, 0.3132]], "relaxed_in": "r²SCAN", "starting_structure": "a guess, made by putting other elements into a known structure and scaling its cell"}, "values": {"mean_charges_e": {"Ba": 1.25, "Pt": -1.2, "Ga": -0.02}, "charges_of_unlike_sites_e": {"Ba1": 1.33, "Ba2": 1.21, "Pt1": -1.11, "Pt2": -1.24, "Ga1": 0.16, "Ga2": -0.19}, "mean_basin_volumes_Å3": {"Ba": 26.4, "Pt": 25.8, "Ga": 20.2}}, "ground_state": {"method": "r²SCAN", "program": "our DFT code", "energy_above_hull_meV_per_atom": 83, "magnetic_order": "none"}, "notes_on_the_results": {"notes": ["The remaining notes are on the crystal's structure and ground state.", "The crystal's relaxation moved far from the starting structure."]}, "run_times": {"this_property": ["Our DFT code, r²SCAN single point with Bader charges (14 atoms, 288 k-points): 19 s on 16 vCPUs (AMD EPYC)."]}}